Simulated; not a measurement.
{"property": "nucleation of a metal on a surface: a small cluster, flat against heaped", "metal": "Al", "atoms": 2, "substrate": "4H-SiC(0001), with one H on each top Si atom", "series": ["Al clusters on 4H-SiC(0001), with one H on each top Si atom, by the number of atoms", "Clusters of 2 atoms on 4H-SiC(0001), with one H on each top Si atom, by the metal", "Clusters of 2 Al atoms, by the substrate"], "slab": "The slab was cut from the bulk crystal, with 4 bilayers and an H-capped back. The lowest bilayer and its H are held. Its cell has 120 atoms. It ends on a hexagonally stacked bilayer, which is one of this polytype's two sorts of terrace.", "method": "Plane-wave PAW DFT, with a dipole correction, a 2×2 k-mesh and 0.03 eV of Gaussian smearing, from which the energies are extrapolated to none. r²SCAN+rVV10 (cutoff 510 eV) chose the structures. PBEsol (510 eV) and rev-vdW-DF2 (510 eV) relaxed those again wherever they give a value, with no wider search. All are on r²SCAN+rVV10's lattice. HSE06+D3(BJ) (510 eV) gives single points on r²SCAN+rVV10's structures. In the DFT code each final energy had a search for lower electronic states with collinear spins, which doesn't try every magnetic order. There is no spin–orbit, zero-point or thermal term, and no vibrations were calculated. The free atom is in each method's lowest state, which needn't be the real atom's.", "search": "The learned potentials PET-MAD-S v1.6.0 and PET-OMat-S v1.0.0 (with D3) and a third one relaxed 350 random, grown and altered starts, and any that split or came within 4.3 Å of its periodic image was dropped. r²SCAN+rVV10 at 450 eV on a 1×1 k-mesh shifted off Γ began to relax 16 of their low structures, and went on with 8, of which 4 had the full settings. A potential also chose some of the relaxations' steps, but every structure here ends on DFT's own forces (at most 0.06 eV/Å, or 0.08 in the other relaxed methods). In PBEsol the lone adatom is a lower one, at another site or spin than the one that is printed, from a separate search for its diffusion in the same cell. The clusters had no such search, so that is left out of the agreement on the binding's sign.", "definitions": "A cluster is heaped if an atom sits on top of others, or stands over 1.2 Å above one and clearly further from the slab, so an upright one counts. Any other is called flat, and can be tilted, puckered or even three-dimensional. Either may be a saddle. One under which a bond of the slab has parted counts apart, as reacted. Reactions, alloying and defects weren't searched for. But for their difference, the energies are of the lower of flat and heaped, and a positive binding is a gain.", "known_errors": "This method missed our own marks against measurements. In r²SCAN+rVV10, dimers' binding on metals had a median error of 47% (0.09 eV; always guessing the measured median gives 34%), too strong in 6 of 14, with the right sign in 10 of 11 changes over 0.1 eV. Lone atoms' binding, nearly all on metals, had a median error of 26% (0.53 eV; always guessing the measured median gives 15%), too strong in 21 of 26, with the right sign in 48 of 62 changes over 0.1 eV. Whether the flat cluster of six is the lower gave the observed wetting in 50 of 59 pairs, and wrongly said 'wets' in 9 and 'does not wet' in 0, while guessing that metals alone are wetted gets 50. No nitride, silica or passivated face was among these. A search of twice the effort from another seed, on 25 random pairs of this sort, ended over 0.1 eV lower for 8 of 129 structures and as much higher for 1 (by at most 1.2 eV, or 11% of that one's binding against free atoms). It found 6 forms that the first hadn't, and missed 3. With a denser mesh (and a metal one layer thicker) or a wider sheet, the binding per atom of 12 clusters of four against free atoms moved by at most 0.09 eV (2%). Heaped less flat moved by at most 0.11 eV (10% of its mean size), but for one case whose new search missed the lowest heap, by 2.0 eV.", "doubts": ["Some of these results are doubtful; see the notes after them."], "energies_eV": {"heaped less flat, for the whole cluster (positive if flat is lower)": {"r²SCAN+rVV10": 0.29, "PBEsol": 0.28, "HSE06+D3(BJ)": 0.48}, "binding per atom, against lone adatoms": {"r²SCAN+rVV10": 0.79, "PBEsol": 0.55, "rev-vdW-DF2": 0.65, "HSE06+D3(BJ)": 0.7}, "binding of the last atom, against a lone adatom": {"r²SCAN+rVV10": 1.58, "PBEsol": 1.1, "rev-vdW-DF2": 1.29, "HSE06+D3(BJ)": 1.41}, "energy per atom over the bulk metal": {"r²SCAN+rVV10": 2.65, "PBEsol": 2.64, "rev-vdW-DF2": 2.3}, "binding per atom, against free atoms": {"r²SCAN+rVV10": 1.09, "PBEsol": 1.17, "rev-vdW-DF2": 1.04, "HSE06+D3(BJ)": 1.25}}, "agreement_on_the_sign": {"heaped less flat, for the whole cluster (positive if flat is lower)": "all 3 methods agree", "binding per atom, against lone adatoms": "all 3 methods agree"}, "changes_of_form": ["In rev-vdW-DF2 the heaped cluster became flat."], "structures_in_r²SCAN+rVV10": {"surface_cell_ang": [[10.65, 0.0], [-5.33, 9.22]], "flat": {"shape": "a line", "raised_atoms": 0, "distances_between_neighbours_ang": [2.67], "each_atom's_nearest_in_the_slab_ang": ["H 2.10", "H 2.14"], "heights_over_the_clean_slab's_highest_atom_but_H_ang": [3.56, 3.6], "largest_move_of_a_slab_atom_but_H_ang": 0.03, "bader_charge_e": 0.2, "atoms'_Hirshfeld_moments_muB": [0.8, 0.8], "moment_of_the_cell_muB": 2.0, "highest_filled_and_lowest_empty_level_on_the_mesh_from_the_vacuum_eV": [-4.16, -3.8], "binding_within_the_cluster_lifted_off_and_frozen_eV": 1.63, "binding_of_that_frozen_cluster_to_the_slab_eV": 0.56, "distance_to_its_periodic_image_ang": 8.4, "atoms_from_its_middle_ang": ["Al -1.16 0.66 -0.02", "Al 1.16 -0.66 0.02"], "nearest_slab_atoms_ang": ["H -1.21 0.97 -2.09", "H 1.48 -0.58 -2.09"]}, "heaped": {"shape": "a line", "raised_atoms": 1, "distances_between_neighbours_ang": [2.49], "each_atom's_nearest_in_the_slab_ang": ["H 4.39", "H 2.70, H 2.96, H 2.98"], "heights_over_the_clean_slab's_highest_atom_but_H_ang": [5.87, 3.75], "largest_move_of_a_slab_atom_but_H_ang": 0.01, "bader_charge_e": 0.04, "atoms'_Hirshfeld_moments_muB": [0.9, 0.9], "moment_of_the_cell_muB": 2.0, "highest_filled_and_lowest_empty_level_on_the_mesh_from_the_vacuum_eV": [-4.28, -3.61], "binding_within_the_cluster_lifted_off_and_frozen_eV": 1.69, "binding_of_that_frozen_cluster_to_the_slab_eV": 0.21, "distance_to_its_periodic_image_ang": 9.6, "atoms_from_its_middle_ang": ["Al 0.36 0.54 1.06", "Al -0.36 -0.54 -1.06"], "nearest_slab_atoms_ang": ["H 0.37 0.75 -3.32", "H 0.37 -2.31 -3.32", "H -2.28 -0.78 -3.32"]}}, "states_in_HSE06+D3(BJ)": {"flat": {"moment_of_the_cell_muB": 2.0, "highest_filled_and_lowest_empty_level_on_the_mesh_from_the_vacuum_eV": [-4.2, -3.59]}, "heaped": {"moment_of_the_cell_muB": 2.0, "highest_filled_and_lowest_empty_level_on_the_mesh_from_the_vacuum_eV": [-4.41, -3.44]}, "clean slab": {"band_edges_from_the_vacuum_on_a_3x3_mesh_through_Gamma_eV": [-6.5, -3.08]}, "D3's_part_of_heaped_less_flat_which_can_jump_with_coordination_eV": 0.29}, "lone_adatom": {"binding_against_the_free_atom_eV": {"r²SCAN+rVV10": 0.3, "PBEsol": 0.62, "rev-vdW-DF2": 0.4, "HSE06+D3(BJ)": 0.55}, "in_r²SCAN+rVV10": {"each_atom's_nearest_in_the_slab_ang": ["H 2.26, H 2.34"], "heights_over_the_clean_slab's_highest_atom_but_H_ang": [3.25], "largest_move_of_a_slab_atom_but_H_ang": 0.03, "bader_charge_e": 0.25, "atoms'_Hirshfeld_moments_muB": [0.6], "moment_of_the_cell_muB": 0.9, "work_function_eV": 3.28}}, "free_atom's_unpaired_electrons": {"r²SCAN+rVV10": 1.0, "PBEsol": 1.0, "rev-vdW-DF2": 1.0, "HSE06+D3(BJ)": 1.0}, "bulk_metal_cohesive_energy_eV": {"r²SCAN+rVV10": 3.74, "PBEsol": 3.81, "rev-vdW-DF2": 3.35}, "clean_slab_in_r²SCAN+rVV10": {"band_edges_from_the_vacuum_on_a_3x3_mesh_through_Gamma_eV": [-6.13, -3.29]}, "notes_on_the_results": {"doubts": ["The lone adatom is only metastable. A separate search found one that stretches or opens a bond of the surface, and is more strongly bound by 0.71 eV in r²SCAN+rVV10 (70% of its binding), 0.38 eV in PBEsol (38% of its binding) and 0.47 eV in rev-vdW-DF2 (54% of its binding)."]}, "run_times": ["relaxations with a learned potential, and not DFT, 6 runs (121 to 122 atoms): 1 to 7 s each on one shared H100.", "search for a cluster's structures on the learned potential PET-MAD-S v1.6.0, 2 runs (121 to 122 atoms): 153 to 248 s each on 8 vCPUs (Intel Xeon).", "search for a cluster's structures on the learned potential PET-OMat-S v1.0.0, 2 runs (121 to 122 atoms): 190 to 398 s each on 8 vCPUs (AMD EPYC).", "r²SCAN+rVV10 points of a first look at a cluster, in the DFT code, 11 runs (121 to 122 atoms): 88 to 955 s each on 8 vCPUs (AMD EPYC, AMD EPYC 9755, Intel Xeon).", "r²SCAN+rVV10 points of a first look at a cluster (first steps chosen on PET-MAD-S v1.6.0, corrected to them), in the DFT code, 8 runs (121 to 122 atoms): 91 to 199 s each on 8 vCPUs (AMD EPYC, AMD EPYC 9755, Intel Xeon).", "r²SCAN+rVV10 points of a first look at a cluster (first steps chosen on PET-OMat-S v1.0.0, corrected to them), in the DFT code, 5 runs (121 to 122 atoms): 117 to 174 s each on 8 vCPUs (AMD EPYC, AMD EPYC 9755, Intel Xeon).", "r²SCAN+rVV10 points that relax a cluster (first steps chosen on PET-MAD-S v1.6.0, corrected to them), in the DFT code, 3 runs (122 atoms): 204 to 629 s each on 8 vCPUs (AMD EPYC, AMD EPYC 9755, Intel Xeon).", "r²SCAN+rVV10 points that relax a cluster, in the DFT code, 7 runs (121 to 122 atoms): 46 to 457 s each on 8 vCPUs (AMD EPYC, Intel Xeon).", "r²SCAN+rVV10 points that relax a cluster, with the search for lower states (first steps chosen on PET-MAD-S v1.6.0, corrected to them), in the DFT code (122 atoms): 867 s on 16 vCPUs (Intel Xeon).", "r²SCAN+rVV10 points that relax a cluster, with the search for lower states, in the DFT code, 6 runs (121 to 122 atoms): 253 to 959 s each on 16 vCPUs (AMD EPYC, Intel Xeon).", "PBEsol points that relax a cluster, with the search for lower states (first steps chosen on PET-MAD-S v1.6.0, corrected to them), in the DFT code (122 atoms): 394 s on 16 vCPUs (AMD EPYC).", "rev-vdW-DF2 points that relax a cluster, with the search for lower states (first steps chosen on PET-MAD-S v1.6.0, corrected to them), in the DFT code (122 atoms): 408 s on 16 vCPUs (AMD EPYC).", "HSE06+D3(BJ) single point of a cluster on its slab, with the search for lower states, in the DFT code, 3 runs (121 to 122 atoms): 499 to 2,234 s each on 32 vCPUs (AMD EPYC, Intel Xeon).", "r²SCAN+rVV10 single points of a cluster lifted off its slab, with the search for lower states, in the DFT code, 2 runs (2 atoms): 87 to 247 s each on 8 vCPUs (Intel Xeon).", "PBEsol points that relax a cluster, with the search for lower states, in the DFT code, 2 runs (121 to 122 atoms): 178 to 394 s each on 16 vCPUs (AMD EPYC, Intel Xeon).", "rev-vdW-DF2 points that relax a cluster, with the search for lower states, in the DFT code, 2 runs (121 to 122 atoms): 305 to 1,136 s each on 16 vCPUs (AMD EPYC).", "r²SCAN+rVV10 relaxation of a clean slab (120 atoms): 79 s on 16 vCPUs (AMD EPYC).", "test of whether clusters break a slab's bonds, on the learned potential PET-MAD-S v1.6.0 (124 atoms): 135 s on 4 vCPUs (AMD EPYC).", "test of whether clusters break a slab's bonds, on the learned potential PET-OMat-S v1.0.0 (124 atoms): 146 s on 4 vCPUs (AMD EPYC).", "drawing of a cluster's random starts, 14 runs (121 to 126 atoms): 2 to 5 s each on 4 vCPUs (AMD EPYC).", "PBEsol relaxation of a clean slab, 2 runs (120 atoms): 12 to 90 s each on 16 vCPUs (AMD EPYC).", "rev-vdW-DF2 relaxation of a clean slab, 2 runs (120 atoms): 23 to 136 s each on 16 vCPUs (AMD EPYC).", "r²SCAN+rVV10 single point of a clean slab, with the search for lower states, in the DFT code (120 atoms): 78 s on 16 vCPUs (AMD EPYC).", "r²SCAN+rVV10 states of a free atom in the DFT code (1 atoms): 249 s on 8 vCPUs (AMD EPYC).", "r²SCAN+rVV10 relaxation of a bulk metal in the DFT code (1 atoms): 8 s on 8 vCPUs (AMD EPYC).", "r²SCAN+rVV10 single point of a clean slab, for its band edges, in the DFT code (120 atoms): 10 s on one H200.", "PBEsol single point of a clean slab, with the search for lower states, in the DFT code (120 atoms): 57 s on 16 vCPUs (AMD EPYC).", "PBEsol states of a free atom in the DFT code (1 atoms): 78 s on 8 vCPUs (AMD EPYC).", "PBEsol relaxation of a bulk metal in the DFT code (1 atoms): 6 s on 8 vCPUs (AMD EPYC).", "rev-vdW-DF2 single point of a clean slab, with the search for lower states, in the DFT code (120 atoms): 67 s on 16 vCPUs (AMD EPYC).", "rev-vdW-DF2 states of a free atom in the DFT code (1 atoms): 164 s on 8 vCPUs (AMD EPYC).", "rev-vdW-DF2 relaxation of a bulk metal in the DFT code (1 atoms): 9 s on 8 vCPUs (AMD EPYC).", "HSE06+D3(BJ) single point of a clean slab, with the search for lower states, in the DFT code (120 atoms): 38 s on one H200.", "HSE06+D3(BJ) states of a free atom in the DFT code (1 atoms): 80 s on 8 vCPUs (AMD EPYC).", "HSE06+D3(BJ) single point of a clean slab, for its band edges, in the DFT code (120 atoms): 13 s on one H200."]}